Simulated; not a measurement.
{"formula": "AgGa3Cr8Se16", "space_group": "P-4m2", "property": "magnetic ground state among collinear orders", "method": {"name": "r²SCAN", "program": "dft", "known_error": "On metals of V to Ni other than oxides and halides in our tests, it told rightly whether a magnet has a net moment or is an antiferromagnet in 82 of 96, made strong magnets' net moments 14% too large on average, and gave moments to 13 of 22 that have no magnetic order. Its competing phases and elements may have used any of our builds. Put on one zero, their energies agreed within 0.13 meV per atom in nine of ten, but about one magnetic run in fifty ended in another state."}, "notes": ["The moments are spins alone, and a site's is that within a sphere whose radius is about 0.4 of its atom's shortest bond.", "A label such as Ga1 counts that element's sites, in the structure's order.", "The polarisation is averaged over about 0.1 eV.", "Moments that are too large can reverse the polarisation's sign, as they do in iron.", "In our tests r²SCAN made most magnetic metals' net moments too large, a few by over half. A weak moment can be several times too large, and even a large one may not be real.", "Without a U, r²SCAN can turn an insulating sulfide or selenide with moments into a metal, as r²SCAN did GaV₄S₈ in our tests, though most such metals had no gap in HSE06 either."], "caution": "Some of these results are doubtful; see the notes after them.", "structure": {"cell": {"a": 7.536, "c": 10.635}, "sites": [["Ag", "1a", 0, 0, 0], ["Ga", "1c", 0.5, 0.5, 0.5], ["Ga", "2g", 0, 0.5, 0.2473], ["Cr", "4j", 0.2525, 0, 0.3762], ["Cr", "4k", 0.2453, 0.5, 0.8707], ["Se", "4j", 0.2303, 0, 0.6179], ["Se", "4j", 0.2776, 0, 0.1419], ["Se", "4k", 0.2331, 0.5, 0.6308], ["Se", "4k", 0.268, 0.5, 0.1137]], "relaxed_in": "r²SCAN", "starting_structure": "a guess, made by putting other elements into another crystal's structure, and relaxing or resizing it with learned potentials"}, "values": {"magnetic_order": "ferromagnetic", "kind_of_order_is_decided_in_this_method": true, "net_moment_μB_per_formula_unit": 25.39, "magnetisation_T": 0.49, "site_moments_μB": {"Ag": -0.04, "Ga1": 0.06, "Ga2": 0.03, "Cr1": 3.08, "Cr2": 3.0, "Se1": -0.08, "Se2": -0.13, "Se3": -0.08, "Se4": -0.07}, "spin_polarisation_at_fermi_level_percent": 76, "list_of_orders": [{"order": "parallel spins", "energy_meV_per_magnetic_atom": 0}, {"order": "spins opposed in none of the Cr2–Cr2 pairs at 3.70 Å, none of the Cr1–Cr1 pairs at 3.76 Å, none at 3.81 Å and all of the Cr2–Cr2 pairs at 3.86 Å", "energy_meV_per_magnetic_atom": 15.2}, {"order": "spins opposed in none of the Cr2–Cr2 pairs at 3.70 Å, all of the Cr1–Cr1 pairs at 3.76 Å, none at 3.81 Å and none of the Cr2–Cr2 pairs at 3.86 Å", "energy_meV_per_magnetic_atom": 22}, {"order": "spins opposed in all of the Cr2–Cr2 pairs at 3.70 Å, none of the Cr1–Cr1 pairs at 3.76 Å, none at 3.81 Å and none of the Cr2–Cr2 pairs at 3.86 Å", "energy_meV_per_magnetic_atom": 50}]}, "ground_state": {"method": "r²SCAN", "program": "dft", "energy_above_hull_meV_per_atom": 12}, "notes_on_the_results": {"notes": ["By their coarse meshes of k-points, the list's energies can be several meV off.", "This is the lowest state found from 22 collinear starts. The list's distances and energies, per Cr, are from rougher runs with fewer k-points, on the structure relaxed from parallel spins. With the two compared states relaxed and with the full k-points, the best other state of short period (spins opposed in none of the Cr2–Cr2 pairs at 3.70 Å, half of Cr1–Cr1 at 3.76 Å, half at 3.81 Å and half of Cr2–Cr2 at 3.86 Å) lies 30 meV per Cr higher. An order that turns over less often, as with two layers up and two down, or unevenly, as with one spin in four, lies closer to parallel spins, at +15.0 meV per Cr with the full k-points, but isn't counted as the best other state. At least one more order whose period is longer than the shortest in its direction lies closer too, and isn't counted either. The list leaves out further states, from +35 up."]}}